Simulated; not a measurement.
{"series": "Pairs of an interstitial F with a defect between the sites in silicon, at the charge 0", "what_changes": "the partner", "about": "These values are gathered from the members' own records, and the series may have further members that aren't given here. A pair of members is compared in the methods that have both. The methods disagree on it if two put it in opposite orders, each by more than any stated margin, and it's otherwise too close to tell if one is within that margin. Signs are counted likewise. A percentage is null where the mean size is within the margin. Agreement between methods doesn't show that they're right.", "quantities": [{"quantity": "the relaxation volume, in Å³", "methods_and_checks": ["Plane-wave PAW DFT, from supercells' stresses, with each method on its own lattice. Against measurements, and as a share of their mean size, HSE06 missed the volumes of 12 dopants in Si, Ge, GaAs and diamond by 20% on average, the pressure shifts of 16 levels in Si, Ge, GaAs and InP by 19%, and the traceless dipoles of 6 defects in Si and diamond by 26%, with every clear sign right. Most of those levels' shifts are largely the band's own. No other host was checked, and so no oxide or nitride."], "members": [{"member": "an interstitial C", "HSE06": 15.6, "DD-r²SCAN": 15.9, "r²SCAN": 16.0}, {"member": "an interstitial F", "HSE06": 14.6, "DD-r²SCAN": 14.6, "r²SCAN": 14.7}, {"member": "an interstitial H", "HSE06": 15.2, "DD-r²SCAN": 15.2, "r²SCAN": 15.3}], "agreement": {"margin": 0.7, "all methods": {"on_each_member's_sign": {"agree": 3, "disagree": 0}, "on_each_pair's_order": {"agree": 1, "disagree": 0, "too_close_to_tell": 2}}, "DD-r²SCAN against HSE06": {"on_each_member's_sign": {"agree": 3, "disagree": 0}, "on_each_pair's_order": {"agree": 1, "disagree": 0, "too_close_to_tell": 2}, "mean_difference": 0.1, "mean_absolute_difference_as_percent_of_the_mean_size": 0.7, "mean_absolute_difference_in_changes_between_members_as_percent_of_their_mean_size": null}, "r²SCAN against HSE06": {"on_each_member's_sign": {"agree": 3, "disagree": 0}, "on_each_pair's_order": {"agree": 1, "disagree": 0, "too_close_to_tell": 2}, "mean_difference": 0.2, "mean_absolute_difference_as_percent_of_the_mean_size": 1.3, "mean_absolute_difference_in_changes_between_members_as_percent_of_their_mean_size": null}}}]}